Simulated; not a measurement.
{"property": "nucleation of a metal on a surface: a small cluster, flat against heaped", "metal": "Ag", "atoms": 2, "substrate": "bare AlN(10-10)", "series": ["Ag clusters on bare AlN(10-10), by the number of atoms", "Clusters of 2 atoms on bare AlN(10-10), by the metal", "Clusters of 2 Ag atoms, by the substrate"], "slab": "The slab was cut from the bulk crystal, with 4 bilayers and a bare, relaxed back. The lowest 2 are held. Its cell has 96 atoms.", "method": "Plane-wave PAW DFT, with a dipole correction, a 2×2 k-mesh and 0.03 eV of Gaussian smearing, from which the energies are extrapolated to none. r²SCAN+rVV10 (cutoff 510 eV) chose the structures. PBEsol (510 eV) and rev-vdW-DF2 (510 eV) relaxed those again wherever they give a value, with no wider search. All are on r²SCAN+rVV10's lattice. HSE06+D3(BJ) (510 eV) gives single points on r²SCAN+rVV10's structures. In the DFT code each final energy had a search for lower electronic states with collinear spins, which doesn't try every magnetic order. There is no spin–orbit, zero-point or thermal term, and no vibrations were calculated. The free atom is in each method's lowest state, which needn't be the real atom's.", "search": "The learned potentials PET-MAD-S v1.6.0 and PET-OMat-S v1.0.0 (with D3) and a third one relaxed 350 random, grown and altered starts, and any that split or came within 4.3 Å of its periodic image was dropped. r²SCAN+rVV10 at 450 eV on a 1×1 k-mesh shifted off Γ began to relax 9 of their low structures, and went on with 4, of which 2 had the full settings. A potential also chose some of the relaxations' steps, but every structure here ends on DFT's own forces (at most 0.06 eV/Å, or 0.08 in the other relaxed methods).", "definitions": "A cluster is heaped if an atom sits on top of others, or stands over 1.2 Å above one and clearly further from the slab, so an upright one counts. Any other is called flat, and can be tilted, puckered or even three-dimensional. Either may be a saddle. One under which a bond of the slab has parted counts apart, as reacted. Reactions, alloying and defects weren't searched for. But for their difference, the energies are of the lower of flat and heaped, and a positive binding is a gain.", "known_errors": "This method missed our own marks against measurements. In r²SCAN+rVV10, dimers' binding on metals had a median error of 47% (0.09 eV; always guessing the measured median gives 34%), too strong in 6 of 14, with the right sign in 10 of 11 changes over 0.1 eV. Lone atoms' binding, nearly all on metals, had a median error of 26% (0.53 eV; always guessing the measured median gives 15%), too strong in 21 of 26, with the right sign in 48 of 62 changes over 0.1 eV. Whether the flat cluster of six is the lower gave the observed wetting in 50 of 59 pairs, and wrongly said 'wets' in 9 and 'does not wet' in 0, while guessing that metals alone are wetted gets 50. No nitride, silica or passivated face was among these. A search of twice the effort from another seed, on 25 random pairs of this sort, ended over 0.1 eV lower for 8 of 129 structures and as much higher for 1 (by at most 1.2 eV, or 11% of that one's binding against free atoms). It found 6 forms that the first hadn't, and missed 3. With a denser mesh (and a metal one layer thicker) or a wider sheet, the binding per atom of 12 clusters of four against free atoms moved by at most 0.09 eV (2%). Heaped less flat moved by at most 0.11 eV (10% of its mean size), but for one case whose new search missed the lowest heap, by 2.0 eV.", "energies_eV": {"binding per atom, against lone adatoms": {"r²SCAN+rVV10": 0.59, "PBEsol": 0.69, "rev-vdW-DF2": 0.61, "HSE06+D3(BJ)": 0.61}, "binding of the last atom, against a lone adatom": {"r²SCAN+rVV10": 1.18, "PBEsol": 1.38, "rev-vdW-DF2": 1.23, "HSE06+D3(BJ)": 1.21}, "energy per atom over the bulk metal": {"r²SCAN+rVV10": 0.9, "PBEsol": 0.82, "rev-vdW-DF2": 0.71}, "binding per atom, against free atoms": {"r²SCAN+rVV10": 2.27, "PBEsol": 2.27, "rev-vdW-DF2": 2.05, "HSE06+D3(BJ)": 2.17}}, "agreement_on_the_sign": {"binding per atom, against lone adatoms": "all 4 methods agree"}, "forms_not_found": {"heaped": "Of the heaped structures that r²SCAN+rVV10 followed, 1 became flat."}, "structures_in_r²SCAN+rVV10": {"surface_cell_ang": [[10.56, 0.0], [-4.69, 8.77]], "flat": {"shape": "a line", "raised_atoms": 0, "distances_between_neighbours_ang": [2.63], "each_atom's_nearest_in_the_slab_ang": ["N 2.30, Al 2.63", "Al 2.63, Al 2.69, N 2.72, N 2.89"], "heights_over_the_clean_slab's_highest_atom_but_H_ang": [1.78, 2.04], "largest_move_of_a_slab_atom_but_H_ang": 0.18, "bader_charge_e": -0.24, "atoms'_Hirshfeld_moments_muB": [0.0, 0.0], "moment_of_the_cell_muB": 0.0, "highest_filled_and_lowest_empty_level_on_the_mesh_from_the_vacuum_eV": [-4.8, -2.57], "binding_within_the_cluster_lifted_off_and_frozen_eV": 1.74, "binding_of_that_frozen_cluster_to_the_slab_eV": 2.8, "distance_to_its_periodic_image_ang": 7.6, "atoms_from_its_middle_ang": ["Ag 1.01 -0.84 -0.13", "Ag -1.01 0.84 0.13"], "nearest_slab_atoms_ang": ["N 2.23 -1.75 -1.86", "Al -1.93 -0.39 -2.01", "Al 0.70 1.05 -1.94", "N -2.81 1.18 -1.88", "Al 0.58 -1.94 -2.74", "N -0.12 2.66 -1.92", "N -0.29 -0.27 -2.85", "N -0.48 -3.18 -1.92", "Al -1.74 2.43 -2.71"]}}, "states_in_HSE06+D3(BJ)": {"flat": {"moment_of_the_cell_muB": 0.0, "highest_filled_and_lowest_empty_level_on_the_mesh_from_the_vacuum_eV": [-4.94, -2.24]}, "clean slab": {"band_edges_from_the_vacuum_on_a_2x2_mesh_through_Gamma_eV": [-6.3, -2.43]}}, "lone_adatom": {"binding_against_the_free_atom_eV": {"r²SCAN+rVV10": 1.68, "PBEsol": 1.58, "rev-vdW-DF2": 1.44, "HSE06+D3(BJ)": 1.57}, "in_r²SCAN+rVV10": {"each_atom's_nearest_in_the_slab_ang": ["N 2.23"], "heights_over_the_clean_slab's_highest_atom_but_H_ang": [1.8], "largest_move_of_a_slab_atom_but_H_ang": 0.21, "bader_charge_e": -0.13, "atoms'_Hirshfeld_moments_muB": [0.5], "moment_of_the_cell_muB": 1.0, "highest_filled_and_lowest_empty_level_on_the_mesh_from_the_vacuum_eV": [-4.57, -3.41]}}, "free_atom's_unpaired_electrons": {"r²SCAN+rVV10": 1.0, "PBEsol": 1.0, "rev-vdW-DF2": 1.0, "HSE06+D3(BJ)": 1.0}, "bulk_metal_cohesive_energy_eV": {"r²SCAN+rVV10": 3.17, "PBEsol": 3.09, "rev-vdW-DF2": 2.77}, "clean_slab_in_r²SCAN+rVV10": {"band_edges_from_the_vacuum_on_a_2x2_mesh_through_Gamma_eV": [-5.83, -2.68]}, "run_times": ["relaxations with a learned potential, and not DFT, 5 runs (97 to 98 atoms): 1 to 11 s each on one shared H100.", "search for a cluster's structures on the learned potential PET-MAD-S v1.6.0, 2 runs (97 to 98 atoms): 216 to 424 s each on 8 vCPUs (AMD EPYC).", "search for a cluster's structures on the learned potential PET-OMat-S v1.0.0, 2 runs (97 to 98 atoms): 289 to 472 s each on 8 vCPUs (AMD EPYC).", "r²SCAN+rVV10 points of a first look at a cluster, in the DFT code, 7 runs (97 to 98 atoms): 41 to 127 s each on 8 vCPUs (AMD EPYC, Intel Xeon).", "r²SCAN+rVV10 points of a first look at a cluster (first steps chosen on PET-MAD-S v1.6.0, corrected to them), in the DFT code, 6 runs (97 to 98 atoms): 65 to 156 s each on 8 vCPUs (AMD EPYC, Intel Xeon).", "r²SCAN+rVV10 points of a first look at a cluster (first steps chosen on PET-OMat-S v1.0.0, corrected to them), in the DFT code, 4 runs (97 to 98 atoms): 96 to 188 s each on 8 vCPUs (AMD EPYC, Intel Xeon).", "r²SCAN+rVV10 points that relax a cluster (first steps chosen on PET-MAD-S v1.6.0, corrected to them), in the DFT code, 5 runs (97 to 98 atoms): 24 to 508 s each on 8 vCPUs (AMD EPYC, AMD EPYC 9755, Intel Xeon).", "r²SCAN+rVV10 points that relax a cluster (first steps chosen on PET-OMat-S v1.0.0, corrected to them), in the DFT code (98 atoms): 26 s on 8 vCPUs (AMD EPYC).", "r²SCAN+rVV10 points that relax a cluster, with the search for lower states (first steps chosen on PET-MAD-S v1.6.0, corrected to them), in the DFT code, 2 runs (97 to 98 atoms): 120 to 415 s each on 16 vCPUs (AMD EPYC, Intel Xeon).", "r²SCAN+rVV10 points that relax a cluster, with the search for lower states (first steps chosen on PET-OMat-S v1.0.0, corrected to them), in the DFT code (98 atoms): 164 s on 16 vCPUs (AMD EPYC).", "PBEsol points that relax a cluster, with the search for lower states (first steps chosen on PET-MAD-S v1.6.0, corrected to them), in the DFT code, 2 runs (97 to 98 atoms): 121 to 123 s each on 16 vCPUs (Intel Xeon).", "rev-vdW-DF2 points that relax a cluster, with the search for lower states (first steps chosen on PET-MAD-S v1.6.0, corrected to them), in the DFT code, 2 runs (97 to 98 atoms): 92 to 146 s each on 16 vCPUs (AMD EPYC, Intel Xeon).", "HSE06+D3(BJ) single point of a cluster on its slab, with the search for lower states, in the DFT code, 2 runs (97 to 98 atoms): 447 to 1,060 s each on 32 vCPUs (AMD EPYC, Intel Xeon).", "r²SCAN+rVV10 single points of a cluster lifted off its slab, with the search for lower states, in the DFT code (2 atoms): 38 s on 8 vCPUs (AMD EPYC 9755).", "r²SCAN+rVV10 relaxation of a clean slab (96 atoms): 105 s on 16 vCPUs (AMD EPYC).", "test of whether clusters break a slab's bonds, on the learned potential PET-MAD-S v1.6.0 (100 atoms): 128 s on 4 vCPUs (AMD EPYC).", "test of whether clusters break a slab's bonds, on the learned potential PET-OMat-S v1.0.0 (100 atoms): 113 s on 4 vCPUs (AMD EPYC).", "drawing of a cluster's random starts, 8 runs (97 to 100 atoms): 2 to 4 s each on 4 vCPUs (AMD EPYC).", "PBEsol relaxation of a clean slab, 2 runs (96 atoms): 12 to 35 s each on 16 vCPUs (AMD EPYC).", "rev-vdW-DF2 relaxation of a clean slab, 2 runs (96 atoms): 19 to 56 s each on 16 vCPUs (AMD EPYC).", "r²SCAN+rVV10 single point of a clean slab, with the search for lower states, in the DFT code (96 atoms): 53 s on 16 vCPUs (AMD EPYC).", "r²SCAN+rVV10 states of a free atom in the DFT code (1 atoms): 31 s on 8 vCPUs (AMD EPYC).", "r²SCAN+rVV10 relaxation of a bulk metal in the DFT code (1 atoms): 9 s on 8 vCPUs (AMD EPYC).", "r²SCAN+rVV10 single point of a clean slab, for its band edges, in the DFT code (96 atoms): 10 s on one H200.", "PBEsol single point of a clean slab, with the search for lower states, in the DFT code (96 atoms): 61 s on 16 vCPUs (AMD EPYC).", "PBEsol states of a free atom in the DFT code (1 atoms): 12 s on 8 vCPUs (AMD EPYC).", "PBEsol relaxation of a bulk metal in the DFT code (1 atoms): 8 s on 8 vCPUs (AMD EPYC).", "rev-vdW-DF2 single point of a clean slab, with the search for lower states, in the DFT code (96 atoms): 62 s on 16 vCPUs (AMD EPYC).", "rev-vdW-DF2 states of a free atom in the DFT code (1 atoms): 23 s on 8 vCPUs (AMD EPYC).", "rev-vdW-DF2 relaxation of a bulk metal in the DFT code (1 atoms): 9 s on 8 vCPUs (AMD EPYC).", "HSE06+D3(BJ) single point of a clean slab, with the search for lower states, in the DFT code (96 atoms): 27 s on one H200.", "HSE06+D3(BJ) states of a free atom in the DFT code (1 atoms): 24 s on 8 vCPUs (AMD EPYC).", "HSE06+D3(BJ) single point of a clean slab, for its band edges, in the DFT code (96 atoms): 9 s on one H100."]}